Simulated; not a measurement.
{"material": "R-3m RbLuS₂(0001) on Cmc2₁ Cs₂Se₃(110)", "family": "junctions of semiconductors and insulators", "design": {"substrate": "Cs2Se3", "film": "RbLuS2", "fit": 1}, "method": "One abrupt interface between two stoichiometric slabs in vacuum, at 0 K, with the film strained to the substrate. Indices are on the axes of each space group's standard setting. Each crystal was relaxed beforehand in r²SCAN+rVV10 in VASP. The learned potential PET-MAD ranked its faces and endings, and with D3 chose the arrangement, and but for magnetic metals and some other magnets set the film's thinning and inner displacements and each slab's far face, which DFT holds as they are. r²SCAN+rVV10 in our DFT code (PAW, 480 eV, dipole correction) relaxed up to 6 Å on each side of the interface, and the same atoms of each slab alone, for up to three pairs of endings. The values are those of the pair with the highest work of separation less the cost of its two cuts, which is the potential's less what the bare slabs gain in DFT. Band edges are those of the unstrained bulk crystals in HSE06, plus any spin–orbit shift from r²SCAN in VASP, lined up by the atoms' potentials in each slab's middle, and followed to the interface along any field there.", "check_against_measurements": {"summary": "The valence offsets were compared with published measurements on 103 pairs, whatever face was measured, and the conduction offsets on 40, many of them derived from measured gaps. They were 0.91 and 0.93 eV off (root mean square). Half of the valence offsets were within 0.38 eV, but 19 missed by over 1 eV, and the worst by 3.9 eV. Sorted afterwards, those with a face that is said to be made neutral by a partly filled plane, or with a warning of a field, did no better than predicting no change, and those with a gap of over 6 eV were about 1.2 eV off. The work and the dipole are unchecked. About a fifth of the library was added after this comparison: most of its magnets, ordered alloys and semimetals, every crystal of over 24 atoms, and those with Pr, Nd or a noble gas.", "properties": {"valence offset": {"bar": "missed, with a mean error in a change of 0.92 eV, against a bar of 0.35 and 1.76 for predicting no change", "least_change_taken_as_resolved": "0.95 eV"}, "conduction offset": {"bar": "missed, with a mean error in a change of 0.70 eV, against a bar of 0.35 and 1.42 for predicting no change", "least_change_taken_as_resolved": "0.95 eV"}}}, "known_limit": "Where our DFT code holds a lanthanide's 4f shell in the core, it uses pslibrary's PAW files with an added f projector. That projector was set by agreement with VASP, so a repeat in VASP isn't wholly independent.", "warnings": ["The 4f electrons of Lu are held in the core, as for a trivalent atom, by pslibrary's PAW files with an added f projector that was set by agreement with VASP.", "Nothing tests how far the two crystals would react in time, or whether this interface could be grown. Other faces, endings or oxygen contents can give very different values."], "caution": "Some of these results are doubtful; see the notes after them.", "substrate": {"formula": "Cs2Se3", "space_group": "Cmc2_1", "lattice_lengths_A": [7.955, 11.486, 8.168], "face": "(110)", "cells_in_the_ending": 1, "outer_planes_before_relaxing": "CsSe, Se at 1.4 Å, CsSe at 2.2 Å", "on_the_relaxed_bare_face": "each element's outermost atom lies at a depth of 0.0 Å for Se and 0.1 Å for Cs", "hse06_gap_eV": 1.64, "r2scan_rvv10_gap_without_spin_orbit_coupling_eV": 1.02, "spin_orbit_coupling_included": true, "bare_ionisation_energy_eV": 4.19, "bare_electron_affinity_eV": 2.56}, "film": {"formula": "RbLuS2", "space_group": "R-3m", "lattice_lengths_A": [3.949, 3.949, 22.801], "face": "(0001)", "cells_in_the_ending": 2, "outer_planes_before_relaxing": "Rb, S₂ at 2.4 Å", "on_the_relaxed_bare_face": "each element's outermost atom lies at a depth of 0.0 Å for Rb, 2.0 Å for S and 3.4 Å for Lu", "note": "The lattice lengths are the unstrained crystal's, and the bare levels the strained film's.", "hse06_gap_eV": 3.23, "r2scan_rvv10_gap_without_spin_orbit_coupling_eV": 2.69, "spin_orbit_coupling_included": true, "bare_ionisation_energy_eV": 2.11, "bare_electron_affinity_eV": -1.12}, "fit": "4 cells of RbLuS₂(0001) on 1 of Cs₂Se₃(110), with [1-100] along [1-10], in 57.1 Å² and 88 atoms; the film is strained by +3.4% and +2.1% in the plane and −1.7% along its normal", "values": {"valence_offset_eV": 0.34, "conduction_offset_eV": 1.93, "work_of_separation_J_per_m2": 0.38, "shortest_distance_across_A": 3.27, "interface_dipole_eV": -1.75, "alignment": "staggered (type II), with the lower conduction edge in Cs₂Se₃ and the higher valence edge in RbLuS₂"}, "standard_errors": {}, "definitions": {"valence_offset_eV": "The film's valence edge less the substrate's.", "conduction_offset_eV": "The film's conduction edge less the substrate's.", "work_of_separation_J_per_m2": "The energy to part the interface into two relaxed slabs, with the film still strained.", "shortest_distance_across_A": "The shortest distance between an atom of the substrate and one of the film.", "interface_dipole_eV": "How far joining raises the film's levels against the substrate's, from where a common vacuum level puts them."}, "search": ["the learned potential PET-MAD, with D3's dispersion, relaxed 32 placings, and has a work of separation of 0.40 J/m² for this one", "Cs₂Se₃ ends, before relaxing and in one cell of its face, in CsSe, Se at 1.4 Å, CsSe at 2.2 Å", "RbLuS₂(0001) is made neutral by a partly filled outer plane, and ends, before relaxing and in 2 cells of its face, in Rb, S₂ at 2.4 Å"], "other_endings": [], "bonding": "shortest distance across 3.27 Å (Rb–Se, the film's atom first); contacts within 1.17 times their covalent radii and 0.7 Å of both atoms' shortest: Rb–Se 5.3 per nm² at 3.27–3.81 Å, S–Cs 5.3 per nm² at 3.39–3.50 Å, Rb–Cs 1.8 per nm² at 3.95 Å", "structure": {"cell_A": [[6.986, 0.0, 0.0], [0.0, 8.168, 0.0], [0.0, 0.0, 64.0]], "symbols": "Cs Se Se Cs Se Se Cs Se Se Cs Cs Se Se Cs Se Se Cs Se Se Cs Cs Se Se Cs Se Se Cs Se Se Cs Cs Se Se Cs Se Se Cs Se Se Cs Rb S S Lu Lu S S Rb Rb S S Lu Lu S S Rb Rb S S Lu Lu S S Rb Rb S S Lu Lu S S Rb Rb S S Lu Lu S S Rb Rb S S Lu Lu S S Rb", "substrate_atoms": 40, "positions_from_the_learned_potential_A": [[4.71, 0.17, 7.7], [1.18, 1.19, 7.63], [6.87, 2.56, 9.06], [1.02, 6.28, 9.72], [4.54, 5.4, 9.94], [6.27, 1.2, 10.92], [2.84, 2.29, 10.96], [3.9, 6.76, 11.8], [2.39, 5.37, 13.03], [5.9, 4.11, 13.18], [0.32, 0.03, 14.15], [3.83, 1.29, 14.3], [2.33, 2.66, 15.55], [3.43, 6.39, 16.31], [6.98, 5.37, 16.48], [1.7, 1.29, 17.39], [5.24, 2.3, 17.56], [6.34, 6.75, 18.33], [4.84, 5.37, 19.57], [1.37, 4.11, 19.72], [2.78, 0.03, 20.69], [6.29, 1.29, 20.84], [4.79, 2.66, 22.09], [5.89, 6.39, 22.85], [2.45, 5.37, 23.02], [4.15, 1.29, 23.93], [0.72, 2.3, 24.1], [1.81, 6.75, 24.86], [0.31, 5.37, 26.11], [3.82, 4.11, 26.26], [5.23, 0.03, 27.23], [1.76, 1.29, 27.38], [0.53, 2.53, 29.05], [1.37, 6.42, 29.36], [5.0, 5.41, 29.44], [0.41, 1.39, 31.16], [3.9, 2.02, 30.34], [4.17, 6.34, 31.44], [2.58, 4.72, 32.17], [5.81, 4.52, 34.01], [2.13, 2.63, 56.37], [4.45, 2.63, 54.32], [0.97, 4.67, 54.33], [6.77, 2.62, 52.94], [3.32, 4.67, 52.9], [2.12, 2.63, 51.51], [5.64, 4.67, 51.5], [0.98, 4.67, 49.22], [4.48, 2.63, 49.22], [3.31, 4.67, 46.87], [6.8, 2.63, 46.87], [5.64, 4.67, 45.48], [2.15, 2.63, 45.48], [0.99, 4.67, 44.09], [4.48, 2.63, 44.09], [6.81, 2.63, 41.74], [3.31, 4.67, 41.74], [2.16, 2.63, 39.47], [5.65, 4.67, 39.46], [4.5, 2.63, 38.04], [0.99, 4.67, 38.04], [6.82, 2.62, 36.66], [3.32, 4.67, 36.61], [2.1, 2.47, 34.46], [2.13, 6.71, 56.37], [4.45, 6.71, 54.32], [0.97, 0.59, 54.33], [6.77, 6.71, 52.94], [3.32, 0.59, 52.9], [2.12, 6.71, 51.51], [5.64, 0.59, 51.5], [0.98, 0.59, 49.22], [4.48, 6.72, 49.22], [3.31, 0.59, 46.87], [6.8, 6.72, 46.87], [5.64, 0.59, 45.48], [2.15, 6.72, 45.48], [0.99, 0.59, 44.09], [4.48, 6.72, 44.09], [6.81, 6.72, 41.74], [3.31, 0.59, 41.74], [2.16, 6.7, 39.46], [5.65, 0.58, 39.47], [4.5, 6.71, 38.02], [0.98, 0.58, 38.06], [6.82, 6.7, 36.63], [3.34, 0.61, 36.69], [2.13, 6.97, 34.47]], "relaxed_positions_A": [[4.71, 0.17, 7.7], [1.18, 1.19, 7.63], [6.87, 2.56, 9.06], [1.02, 6.28, 9.72], [4.54, 5.4, 9.94], [6.27, 1.2, 10.92], [2.84, 2.29, 10.96], [3.9, 6.76, 11.8], [2.39, 5.37, 13.03], [5.9, 4.11, 13.18], [0.32, 0.03, 14.15], [3.83, 1.29, 14.3], [2.33, 2.66, 15.55], [3.43, 6.39, 16.31], [6.98, 5.37, 16.48], [1.7, 1.29, 17.39], [5.24, 2.3, 17.56], [6.34, 6.75, 18.33], [4.84, 5.37, 19.57], [1.37, 4.11, 19.72], [2.78, 0.03, 20.69], [6.29, 1.29, 20.84], [4.79, 2.66, 22.09], [5.89, 6.39, 22.85], [2.45, 5.37, 23.02], [4.15, 1.29, 23.93], [0.72, 2.3, 24.1], [1.81, 6.75, 24.86], [0.31, 5.37, 26.11], [3.82, 4.11, 26.26], [5.23, 0.03, 27.23], [1.76, 1.29, 27.38], [0.49, 2.55, 28.98], [1.33, 6.4, 29.38], [4.94, 5.39, 29.37], [0.34, 1.37, 31.04], [3.85, 2.01, 30.34], [4.21, 6.31, 31.41], [2.61, 4.72, 32.16], [5.76, 4.56, 34.13], [2.13, 2.62, 56.42], [4.45, 2.63, 54.37], [0.96, 4.67, 54.38], [6.76, 2.62, 52.98], [3.31, 4.67, 52.95], [2.12, 2.63, 51.55], [5.63, 4.67, 51.55], [0.98, 4.67, 49.27], [4.47, 2.63, 49.27], [3.31, 4.67, 46.92], [6.8, 2.63, 46.92], [5.64, 4.67, 45.53], [2.14, 2.63, 45.53], [0.98, 4.67, 44.14], [4.47, 2.63, 44.14], [6.8, 2.63, 41.79], [3.31, 4.67, 41.79], [2.16, 2.63, 39.47], [5.64, 4.67, 39.47], [4.5, 2.63, 38.07], [0.99, 4.67, 38.08], [6.82, 2.62, 36.69], [3.32, 4.67, 36.63], [2.11, 2.49, 34.5], [2.13, 6.71, 56.42], [4.45, 6.71, 54.37], [0.96, 0.58, 54.38], [6.76, 6.71, 52.98], [3.31, 0.58, 52.95], [2.12, 6.71, 51.55], [5.63, 0.58, 51.55], [0.98, 0.59, 49.27], [4.47, 6.71, 49.27], [3.31, 0.59, 46.92], [6.8, 6.71, 46.92], [5.64, 0.59, 45.53], [2.14, 6.71, 45.53], [0.98, 0.59, 44.14], [4.47, 6.71, 44.14], [6.8, 6.71, 41.79], [3.31, 0.59, 41.79], [2.16, 6.7, 39.46], [5.65, 0.58, 39.47], [4.5, 6.71, 38.05], [0.98, 0.58, 38.09], [6.81, 6.7, 36.67], [3.34, 0.6, 36.71], [2.12, 6.93, 34.52]], "largest_force_eV_per_A": 0.045}, "notes_on_the_results": {"warnings": ["In the slab of RbLuS₂, the elements' potentials have shifted from the bulk's by amounts that differ by 0.31 eV, and their mean places its edges.", "RbLuS₂'s bare levels, and so the dipole, are those of its partly filled plane, and may be far from a real surface's. So may the line-up, where the crystals hardly bond.", "The joined cell has rearranged, moving an atom of Cs in Cs₂Se₃ by 1.5 Å, and another search could end elsewhere."]}, "run_times": ["structure search with the learned potential PET-MAD and D3 (88 atoms): 184 s on 16 vCPUs (AMD EPYC).", "r²SCAN+rVV10 potentials and edges of a bulk crystal in our DFT code (10 atoms): 11 s on 16 vCPUs (Intel Xeon).", "HSE06 band edges of a bulk crystal in our DFT code (10 atoms): 37 s on 16 vCPUs (Intel Xeon).", "r²SCAN+rVV10 potentials and edges of a bulk crystal in our DFT code (4 atoms): 9 s on 16 vCPUs (AMD EPYC).", "HSE06 band edges of a bulk crystal in our DFT code (4 atoms): 22 s on 16 vCPUs (AMD EPYC).", "r²SCAN+rVV10 relaxation of a slab in our DFT code, 2 runs (48 to 88 atoms): 132 to 512 s each on 16 vCPUs (Intel Xeon).", "r²SCAN+rVV10 single point of a slab in our DFT code, 2 runs (48 to 88 atoms): 112 to 481 s each on 16 vCPUs (AMD EPYC, Intel Xeon).", "r²SCAN+rVV10 relaxation of a slab in our DFT code (40 atoms): 25 s on 16 vCPUs (Intel Xeon).", "r²SCAN+rVV10 single point of a slab in our DFT code (40 atoms): 39 s on 16 vCPUs (AMD EPYC)."]}